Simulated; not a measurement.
{"property": "how strain changes a point defect's energies", "host": "crystalline InGaZnO4 with Ga and Zn ordered", "formula": "InGaZnO4", "defect": "Ga on a site of Zn paired with Zn on a site of Ga", "symbol": "Ga_Zn–Zn_Ga", "method": "Plane-wave PAW DFT, in a supercell of 168 sites with one k-point away from Γ, Gaussian smearing of 0.01 eV and no symmetry, at 0 K and without vibrations, dispersion or spin–orbit coupling. Each charge starts from its own lowest site, structure and spin, which a search of many sites, rebonded shapes and random moves had found in r²SCAN and HSE06, without strain and with an older build. HSE06 relaxed the atoms to 0.005 eV/Å without strain, and to 0.01 at each strain of the series. DD-r²SCAN, r²SCAN and HSEsol each moved the atoms again, without strain. Each method has its own lattice and elastic constants, and its cutoff's middle is 510 eV in HSE06, 570 eV in DD-r²SCAN, 570 eV in r²SCAN and 570 eV in HSEsol. DD-r²SCAN is a dielectric-dependent global hybrid on r²SCAN, whose 24.7% of exact exchange is the inverse of r²SCAN's optical permittivity. Each relaxed cell was searched for lower electronic states, with an open shell's net spin held. A strained one starts from the unstrained structure and magnetic order, so another form may come lower under strain. Dipoles come from the stress less the perfect supercell's, averaged over the defect's own symmetry. Charged formation energies have Kumagai and Oba's correction, with r²SCAN's static permittivity and its slope in the strain. Their dipoles take the band edge's own slope, in place of the program's estimated offset.", "known_error": "Against measurements, and as a share of their mean size, HSE06 missed the volumes of 12 dopants in Si, Ge, GaAs and diamond by 20% on average, the pressure shifts of 16 levels in Si, Ge, GaAs and InP by 19%, and the traceless dipoles of 6 defects in Si and diamond by 26%, with every clear sign right. Most of those levels' shifts are largely the band's own. No other host was checked, and so no oxide or nitride.", "definitions": "Strain and stress are positive in tension. The conventional cell's a lies along x and its b in the plane of x and y, and tensors are listed as xx, yy, zz, yz, xz and xy. The elastic dipole is minus the formation energy's slope in the strain, with the atoms' chemical potentials fixed. The relaxation volume is that energy's slope in the pressure, where 1 Å³ is 6.24 meV/GPa. It's the crystal's change of volume at a fixed number of sites. An atom's listed neighbours are only its nearest, and may leave out bonds that are over about a tenth longer. A charged defect's values depend on where its electrons go, and have the Fermi level tied to the valence band's top unless they name the conduction band. Where a strain splits either edge, dipoles and slopes take its mean, while the series takes the highest valence state and the lowest conduction one. Under biaxial strain the crystal is a film on the named plane with a free face, and under uniaxial stress a bar along the named direction with free sides, both by linear elasticity. The values hold only for the printed form and its copies under the host's symmetry. Any form on an unlike site or along an unlike bond wasn't strained, though it can lie close in energy and have slopes of the other sign.", "notes": ["All the methods share a supercell and k-point that needn't have the host's symmetry. Where an unpaired electron has nearly equal orbitals to choose from, that can pick one or turn the dipole.", "r²SCAN has no value for the charge +1, since its spin was shared out differently."], "host_crystal": {"space_group": "P2/m", "a_b_c_Å": {"HSE06": [5.751, 3.292, 8.862], "DD-r²SCAN": [5.718, 3.272, 8.774], "r²SCAN": [5.758, 3.296, 8.828], "HSEsol": [5.709, 3.269, 8.758]}, "β_in_HSE06_degrees": 103.1, "volume_per_atom_Å3": {"HSE06": 11.67, "DD-r²SCAN": 11.42, "r²SCAN": 11.65, "HSEsol": 11.37}, "bulk_modulus_GPa": {"HSE06": 171, "DD-r²SCAN": 189, "r²SCAN": 176, "HSEsol": 187}, "elastic_constants_in_HSE06_GPa": {"C11": 278, "C12": 146, "C13": 133, "C15": 8, "C22": 283, "C23": 132, "C25": -10, "C33": 206, "C35": 2, "C44": 73, "C46": -11, "C55": 71, "C66": 66}, "band_gap_eV": {"HSE06": 3.03, "DD-r²SCAN": 4.2, "r²SCAN": 1.79, "HSEsol": 3.04}, "gap_under_pressure_meV_per_GPa": {"HSE06": 23.1, "DD-r²SCAN": 23.0, "r²SCAN": 19.7, "HSEsol": 22.7}, "dipole_to_add_per_unit_charge_for_the_conduction_band_in_HSE06_eV": [6.1, 8.3, 1.0, 0.0, 0.0, 0.0]}, "states": [{"charge": 1, "net_spin_μB": 1, "structure_in_HSE06": {"point_group_within_0.04_Å": "1", "in_words": "One Ga has 4 O at 1.86 to 1.90 Å, and lies on a site of Zn, which in the perfect crystal has 5 neighbours at a mean 2.06 Å. One Zn has 4 O at 1.94 to 2.05 Å, and lies 0.16 Å from a site of Ga, which in the perfect crystal has 5 neighbours at a mean 1.95 Å. The largest moments, in μB, are 0.72 on O and 0.10 on O.", "nearest_atoms_Å": ["Zn 1.43 0.84 -0.02", "Ga -1.43 -0.84 0.02", "O -2.40 -2.40 0.32", "O -2.38 0.74 0.33", "O 0.41 -0.89 0.40", "O -1.36 -0.83 -1.88", "O 1.46 0.81 -1.96", "O 3.29 0.81 0.61", "O 0.53 2.52 0.47", "O 1.51 0.80 2.50"]}, "Bader_charges_and_volumes_in_HSE06": "Ga +1.99 e and 8.1 Å³; Zn +1.34 e and 10.2 Å³; the perfect host's Ga +1.99 e and 8.0 Å³; the perfect host's In +1.98 e and 11.6 Å³; the perfect host's O -1.33 e and 13.1 Å³; the perfect host's Zn +1.35 e and 9.8 Å³", "elastic_dipole_eV": {"HSE06": [2.4, 0.5, 7.3, 0.3, 2.2, 0.2], "DD-r²SCAN": [2.7, 0.7, 8.5, 0.4, 1.9, 0.1], "HSEsol": [1.7, 0.2, 4.3, 0.1, 2.2, 0.1]}, "relaxation_volume_Å3": {"HSE06": 4.2, "DD-r²SCAN": 4.3, "HSEsol": 2.2}, "relaxation_volume_with_the_Fermi_level_at_the_conduction_band_Å3": {"HSE06": 7.9, "DD-r²SCAN": 7.9, "HSEsol": 5.8}, "slopes_of_the_formation_energy": {"meV_per_%_of_biaxial_strain": {"(0 0 1)": {"HSE06": 63, "DD-r²SCAN": 69, "HSEsol": 32}}, "meV_per_%_of_strain_under_uniaxial_stress": {"[1 0 0]": {"HSE06": 13, "DD-r²SCAN": 13, "HSEsol": 4}}}}, {"charge": 0, "net_spin_μB": 0, "structure_in_HSE06": {"point_group_within_0.1_Å": "1", "in_words": "One Ga has 4 O at 1.85 to 1.95 Å and 1 O at 2.11 Å, and lies on a site of Zn, which in the perfect crystal has 5 neighbours at a mean 2.06 Å. One Zn has 4 O at 1.97 to 2.05 Å, and lies on a site of Ga, which in the perfect crystal has 5 neighbours at a mean 1.95 Å.", "nearest_atoms_Å": ["Zn -0.49 0.83 1.28", "Ga 0.49 -0.83 -1.30", "O -0.47 0.75 -1.18", "O -0.48 -2.43 -1.17", "O 2.40 -0.82 -1.15", "O 0.56 -0.84 -3.26", "O -2.39 0.83 0.77", "O -0.48 0.81 3.26", "O 0.45 2.54 0.90", "O 0.46 -0.92 0.80"]}, "Bader_charges_and_volumes_in_HSE06": "Ga +2.00 e and 7.9 Å³; Zn +1.34 e and 10.1 Å³", "elastic_dipole_eV": {"HSE06": [-0.8, 1.1, 0.7, 0.3, 1.1, 0.0], "DD-r²SCAN": [-0.9, 1.1, 1.0, 0.3, 1.2, 0.0], "r²SCAN": [-0.8, 1.0, 0.9, 0.3, 1.1, 0.0], "HSEsol": [-0.8, 0.9, 0.9, 0.3, 1.1, 0.0]}, "relaxation_volume_Å3": {"HSE06": 0.4, "DD-r²SCAN": 0.4, "r²SCAN": 0.4, "HSEsol": 0.4}, "slopes_of_the_formation_energy": {"meV_per_%_of_biaxial_strain": {"(0 0 1)": {"HSE06": 5, "DD-r²SCAN": 10, "r²SCAN": 9, "HSEsol": 9}}, "meV_per_%_of_strain_under_uniaxial_stress": {"[1 0 0]": {"HSE06": 16, "DD-r²SCAN": 18, "r²SCAN": 17, "HSEsol": 16}}}}], "levels": [{"transition": "(+1/0)", "notes": ["These charges' lowest forms are different centres, on unlike sites, along unlike axes or with their parts exchanged. So this level and its shifts hold only if the defect can move from one to the other."], "above_the_valence_band_eV": {"HSE06": 0.24, "DD-r²SCAN": 0.79, "HSEsol": 0.14}, "growth_of_its_distance_from_the_valence_band_meV_per_GPa": {"HSE06": -24, "DD-r²SCAN": -24, "HSEsol": -11}, "growth_of_its_distance_from_the_conduction_band_meV_per_GPa": {"HSE06": 47, "DD-r²SCAN": 47, "HSEsol": 34}}], "agreement_of_the_methods": "Each of the defect's volumes and slopes has 3 to 4 methods. Of the 8 that aren't close to zero, they agree on every sign, and their range is a median 48% of the largest size. They agree on the order of the charges' volumes.", "series_in_HSE06": {"hydrostatic_pressure": {"volume_change_%": [-1.5, 0.0, 1.5], "pressure_GPa": [2.68, 0.0, -2.45], "band_gap_eV": [3.092, 3.032, 2.974], "charge_+1": {"change_in_formation_energy_meV": [64, 0, -69], "the_same_at_the_conduction_band_meV": [124, 0, -128], "mean_distance_from_Ga_to_its_4_nearest_O_Å": [1.869, 1.874, 1.878], "mean_distance_from_Zn_to_its_4_nearest_O_Å": [1.969, 1.98, 1.992]}, "charge_0": {"change_in_formation_energy_meV": [7, 0, -6], "mean_distance_from_Ga_to_its_4_nearest_O_Å": [1.893, 1.9, 1.907], "mean_distance_from_Zn_to_its_4_nearest_O_Å": [1.984, 1.996, 2.009]}, "(+1/0)_between_different_centres_above_the_valence_band_eV": [0.184, 0.242, 0.305]}, "biaxial_strain_on_(0 0 1)": {"strain_%": [-2.0, -1.0, 0.0, 1.0, 2.0], "stress_GPa": [-5.47, -2.64, 0.0, 2.47, 4.77], "volume_change_per_unit_strain": 0.71, "band_gap_eV": [3.303, 3.166, 3.032, 2.904, 2.783], "rise_of_the_valence_top_beyond_its_mean_slope_meV": [0, 0, 0, -1, -5], "charge_+1": {"change_in_formation_energy_meV": [-131, -66, 0, 55, 89], "the_same_at_the_conduction_band_meV": [139, 67, 0, -73, -161], "mean_distance_from_Ga_to_its_4_nearest_O_Å": [1.853, 1.863, 1.874, 1.886, 1.896], "mean_distance_from_Zn_to_its_4_nearest_O_Å": [1.964, 1.972, 1.98, 1.989, 2.007]}, "charge_0": {"change_in_formation_energy_meV": [0, -3, 0, 6, 12], "mean_distance_from_Ga_to_its_4_nearest_O_Å": [1.881, 1.891, 1.9, 1.909, 1.919], "mean_distance_from_Zn_to_its_4_nearest_O_Å": [1.977, 1.986, 1.996, 2.006, 2.017]}, "(+1/0)_between_different_centres_above_the_valence_band_eV": [0.372, 0.305, 0.242, 0.193, 0.165]}, "uniaxial_stress_along_[1 0 0]": {"strain_%": [-1.0, 0.0, 1.0], "stress_GPa": [-1.73, 0.0, 1.7], "volume_change_per_unit_strain": 0.24, "band_gap_eV": [3.063, 3.032, 3.002], "charge_+1": {"change_in_formation_energy_meV": [-14, 0, 12], "the_same_at_the_conduction_band_meV": [17, 0, -19], "mean_distance_from_Ga_to_its_4_nearest_O_Å": [1.87, 1.874, 1.879], "mean_distance_from_Zn_to_its_4_nearest_O_Å": [1.978, 1.98, 1.982]}, "charge_0": {"change_in_formation_energy_meV": [-16, 0, 16], "mean_distance_from_Ga_to_its_4_nearest_O_Å": [1.896, 1.9, 1.904], "mean_distance_from_Zn_to_its_4_nearest_O_Å": [1.994, 1.996, 1.998]}, "(+1/0)_between_different_centres_above_the_valence_band_eV": [0.239, 0.242, 0.246]}}, "run_times": ["HSE06 relaxation and search for lower states of the perfect supercell, in the DFT code (168 atoms): 39 s on one H100.", "HSE06 relaxation and search for lower states, in the DFT code, 2 runs (168 atoms): 29 to 33 s each on one H200.", "HSE06 relaxations and searches for lower states under strain of the perfect supercell, in the DFT code, 3 runs (168 atoms): 62 to 110 s each on one H200.", "HSE06 relaxations and searches for lower states under strain, in the DFT code, 2 runs (168 atoms): 181 to 238 s each on one H200.", "DD-r²SCAN relaxation and search for lower states of the perfect supercell, in the DFT code (168 atoms): 48 s on one H200.", "DD-r²SCAN relaxation and search for lower states, in the DFT code (168 atoms): 52 s on one H200.", "DD-r²SCAN relaxation and search for lower states, in the DFT code (168 atoms): 42 s on one H100.", "r²SCAN relaxation and search for lower states of the perfect supercell, in the DFT code (168 atoms): 88 s on 16 vCPUs (AMD EPYC).", "r²SCAN relaxation and search for lower states, in the DFT code, 2 runs (168 atoms): 95 to 388 s each on 16 vCPUs (AMD EPYC).", "HSEsol relaxation and search for lower states of the perfect supercell, in the DFT code (168 atoms): 53 s on one H200.", "HSEsol relaxation and search for lower states, in the DFT code, 2 runs (168 atoms): 41 to 61 s each on one H200."]}